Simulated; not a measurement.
{"series": "Core-level shifts of the host's atoms around a guest on a site of Ge in quartz-type GeO₂", "what_changes": "the guest and the charge, and with them at times the shape or the kind of site", "about": "These values are gathered from the members' own records, and the series may have further members that aren't given here. A pair of members is compared in the methods that have both. The methods disagree on it if two put it in opposite orders, each by more than any stated margin, and it's otherwise too close to tell if one is within that margin. Signs are counted likewise. A percentage is null where the mean size is within the margin. Agreement between methods doesn't show that they're right.", "quantities": [{"quantity": "the O 1s shift of any O that is bonded to H, or else of the defect's own O, or else of the one whose bonds it changes most, or if our count of bonds finds none, of the one within 5.5 Å that has the largest initial-state shift, against its own site in the perfect crystal (or, if it's on none, the mean of the sites), in eV", "methods_and_checks": ["Each is a ΔSCF shift in VASP, with a whole core hole, on r²SCAN's structure in a cell of 126 sites, and is positive for a higher binding energy. A small v is a vacancy. This method missed its lab check: r²SCAN's shifts of hosts' atoms were a mean 56% off those measured for the same bonds at surfaces, at interfaces and in films, mostly too large at charged defects and too small at neutral ones, and its shifts of guests were 89% off. That of Si–H in silicon had the wrong sign, and no metal's line was checked."], "members": [{"member": "Al_Ge(-1)", "note": "The O is on or near a site of its own, 1.8 Å from the nearest part of the defect, and has 1 Ge at 1.71 Å and 1 Al at 1.75 Å.", "r²SCAN": -1.66, "HSE06": -1.72, "PBEsol": -1.62}, {"member": "B_Ge(-1)", "note": "The O is on or near a site of its own, 1.5 Å from the nearest part of the defect, and has 1 B at 1.48 Å and 1 Ge at 1.72 Å.", "r²SCAN": -1.45, "HSE06": -1.51, "PBEsol": -1.39}, {"member": "Hf_Ge(0)", "note": "The O is on or near a site of its own, 1.9 Å from the nearest part of the defect, and has 1 Ge at 1.73 Å and 1 Hf at 1.94 Å.", "r²SCAN": -0.68, "HSE06": -0.7, "PBEsol": -0.64}, {"member": "Mg_Ge(-2)", "note": "The O is on or near a site of its own, 1.9 Å from the nearest part of the defect, and has 1 Ge at 1.69 Å and 1 Mg at 1.93 Å.", "r²SCAN": -3.16, "HSE06": -3.27, "PBEsol": -3.08}, {"member": "P_Ge(+1)", "note": "The O is on or near a site of its own, 1.5 Å from the nearest part of the defect, and has 1 P at 1.55 Å and 1 Ge at 1.80 Å.", "r²SCAN": 2.05, "HSE06": 2.07, "PBEsol": 1.96}, {"member": "Si_Ge(0)", "note": "The O is on or near a site of its own, 1.6 Å from the nearest part of the defect, and has 1 Si at 1.63 Å and 1 Ge at 1.74 Å.", "r²SCAN": 0.14, "HSE06": 0.11, "PBEsol": 0.12}, {"member": "Ti_Ge(0)", "note": "The O is on or near a site of its own, 1.8 Å from the nearest part of the defect, and has 1 Ge at 1.74 Å and 1 Ti at 1.81 Å.", "r²SCAN": -0.65, "HSE06": -0.66, "PBEsol": -0.64}, {"member": "Y_Ge(-1)", "note": "The O is on or near a site of its own, 2.1 Å from the nearest part of the defect, and has 1 Ge at 1.70 Å and 1 Y at 2.11 Å.", "r²SCAN": -2.21, "HSE06": -2.27, "PBEsol": -2.12}], "agreement": {"margin": 0.1, "all methods": {"on_each_member's_sign": {"agree": 8, "disagree": 0}, "on_each_pair's_order": {"agree": 27, "disagree": 0, "too_close_to_tell": 1}}, "HSE06 against r²SCAN": {"on_each_member's_sign": {"agree": 8, "disagree": 0}, "on_each_pair's_order": {"agree": 27, "disagree": 0, "too_close_to_tell": 1}, "mean_difference": -0.0412, "mean_absolute_difference_as_percent_of_the_mean_size": 3.1, "mean_absolute_difference_in_changes_between_members_as_percent_of_their_mean_size": 2.5}, "PBEsol against r²SCAN": {"on_each_member's_sign": {"agree": 8, "disagree": 0}, "on_each_pair's_order": {"agree": 27, "disagree": 0, "too_close_to_tell": 1}, "mean_difference": 0.0262, "mean_absolute_difference_as_percent_of_the_mean_size": 3.6, "mean_absolute_difference_in_changes_between_members_as_percent_of_their_mean_size": 3.7}}}, {"quantity": "the Ge 2p shift of the defect's own Ge, or else of the one whose bonds it changes most, or if our count of bonds finds none, of the one within 5.5 Å that has the largest initial-state shift, against its own site in the perfect crystal (or, if it's on none, the mean of the sites), in eV", "methods_and_checks": ["Each is a ΔSCF shift in VASP, with a whole core hole, on r²SCAN's structure in a cell of 126 sites, and is positive for a higher binding energy. A small v is a vacancy. This method missed its lab check: r²SCAN's shifts of hosts' atoms were a mean 56% off those measured for the same bonds at surfaces, at interfaces and in films, mostly too large at charged defects and too small at neutral ones, and its shifts of guests were 89% off. That of Si–H in silicon had the wrong sign, and no metal's line was checked."], "members": [{"member": "Al_Ge(-1)", "note": "The Ge is on or near a site of its own, 3.1 Å from the nearest part of the defect, and has 4 O at 1.71 to 1.77 Å. It was chosen for its initial-state shift.", "r²SCAN": -0.92, "HSE06": -0.95, "PBEsol": -0.9}, {"member": "B_Ge(-1)", "note": "The Ge is on or near a site of its own, 2.9 Å from the nearest part of the defect, and has 4 O at 1.72 to 1.78 Å. It was chosen for its initial-state shift.", "r²SCAN": -0.84, "HSE06": -0.86, "PBEsol": -0.83}, {"member": "Hf_Ge(0)", "note": "The Ge is on or near a site of its own, 3.3 Å from the nearest part of the defect, and has 4 O at 1.73 to 1.76 Å. It was chosen for its initial-state shift.", "r²SCAN": -0.19, "HSE06": -0.2, "PBEsol": -0.18}, {"member": "Mg_Ge(-2)", "note": "The Ge is on or near a site of its own, 3.2 Å from the nearest part of the defect, and has 4 O at 1.69 to 1.79 Å. It was chosen for its initial-state shift.", "r²SCAN": -1.83, "HSE06": -1.87, "PBEsol": -1.79}, {"member": "P_Ge(+1)", "note": "The Ge is on or near a site of its own, 3.1 Å from the nearest part of the defect, and has 4 O at 1.73 to 1.82 Å. It was chosen for its initial-state shift.", "r²SCAN": 1.04, "HSE06": 1.07, "PBEsol": 1.01}, {"member": "Si_Ge(0)", "note": "The Ge is on or near a site of its own, 3.1 Å from the nearest part of the defect, and has 4 O at 1.74 to 1.76 Å. It was chosen for its initial-state shift.", "r²SCAN": 0.07, "HSE06": 0.07, "PBEsol": 0.07}, {"member": "Ti_Ge(0)", "note": "The Ge is on or near a site of its own, 3.2 Å from the nearest part of the defect, and has 4 O at 1.74 to 1.76 Å. It was chosen for its initial-state shift.", "r²SCAN": -0.14, "HSE06": -0.14, "PBEsol": -0.14}, {"member": "Y_Ge(-1)", "note": "The Ge is on or near a site of its own, 3.4 Å from the nearest part of the defect, and has 4 O at 1.70 to 1.78 Å. It was chosen for its initial-state shift.", "r²SCAN": -1.1, "HSE06": -1.12, "PBEsol": -1.06}], "agreement": {"margin": 0.1, "all methods": {"on_each_member's_sign": {"agree": 7, "disagree": 0, "too_close_to_tell": 1}, "on_each_pair's_order": {"agree": 26, "disagree": 0, "too_close_to_tell": 2}}, "HSE06 against r²SCAN": {"on_each_member's_sign": {"agree": 7, "disagree": 0, "too_close_to_tell": 1}, "on_each_pair's_order": {"agree": 26, "disagree": 0, "too_close_to_tell": 2}, "mean_difference": -0.0112, "mean_absolute_difference_as_percent_of_the_mean_size": 2.4, "mean_absolute_difference_in_changes_between_members_as_percent_of_their_mean_size": 2.5}, "PBEsol against r²SCAN": {"on_each_member's_sign": {"agree": 7, "disagree": 0, "too_close_to_tell": 1}, "on_each_pair's_order": {"agree": 26, "disagree": 0, "too_close_to_tell": 2}, "mean_difference": 0.0113, "mean_absolute_difference_as_percent_of_the_mean_size": 2.4, "mean_absolute_difference_in_changes_between_members_as_percent_of_their_mean_size": 2.6}}}]}